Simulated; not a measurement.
{"formula": "PtAuIn2", "space_group": "P-3m1", "property": "plasma frequency and Fermi velocity", "method": {"name": "r²SCAN", "program": "The DFT code and BoltzTraP2 26.3.1", "known_error": "In our tests on 28 metals, its plasma frequencies missed the measured ones by 13% in the median and were mostly too high, most of all in the magnets Fe and FeSn, at 1.7 and 2.6 times the measured."}, "notes": ["BoltzTraP2 interpolated the bands from 724 irreducible k-points. The sums over the Fermi surface are at 300 K, without spin–orbit coupling. The plasma frequency is Drude's, unscreened. All electrons are taken to have one mean free path λ, which isn't calculated. Correlations that make electrons heavier are left out."], "structure": {"cell": {"a": 4.249, "c": 5.471}, "sites": [["Pt", "1a", 0, 0, 0], ["Au", "1b", 0, 0, 0.5], ["In", "2d", "1/3", "2/3", 0.2293]], "relaxed_in": "r²SCAN", "starting_structure": "a guess, made by putting other elements into another crystal's structure, and relaxing or resizing it with learned potentials"}, "values": {"plasma_frequency_eV": 7.27, "rms_fermi_velocity_1e5_m_per_s": 11.0, "resistivity_times_mean_free_path_1e-16_ohm_m2": 10.6, "lowest_plasma_frequency_eV": 5.35, "highest_plasma_frequency_eV": 8.07, "resistivity_times_mean_free_path_along_best_axis_1e-16_ohm_m2": 8.79, "resistivity_times_mean_free_path_along_worst_axis_1e-16_ohm_m2": 18.3}, "ground_state": {"method": "r²SCAN", "program": "dft", "energy_above_hull_meV_per_atom": 0, "magnetic_order": "none"}, "notes_on_the_results": {"notes": ["The plasma frequency is 8.07 eV in the ab plane and 5.35 along c, with a root mean square of 7.27. On their own k-mesh, these sums have 0.36 states per eV and atom at the Fermi level.", "The resistivity times λ is 8.79 × 10⁻¹⁶ Ω m² in the ab plane and 18.3 along c, with a harmonic mean of 10.6."]}, "run_times": {"this_property": ["r²SCAN single point with band energies, 4 runs (4 atoms, 486 k-points): from 15 s (bands at 101 k-points) to 24 s (bands at 320 k-points) on 4 vCPUs (AMD EPYC), summing to 83 s.", "r²SCAN single point with band energies (4 atoms, 486 k-points, bands at 724 k-points): 10 s on 16 vCPUs (AMD EPYC).", "BoltzTraP2, band interpolation and Boltzmann transport, 3 runs (4 atoms, 4 bands): from 12 s (724 irreducible k-points) to 15 s (290 irreducible k-points) on 4 vCPUs (AMD EPYC), summing to 42 s.", "Together these used 11 vCPU-minutes."]}}